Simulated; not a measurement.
{"reaction": "RhCl(CO)2 + HI → RhHClI(CO)2", "what": "Oxidative addition in the gas: the metal inserts into the I–H bond of HI.", "about": "One reaction of two uncharged molecules in the gas. The first is a precursor for atomic layer or chemical vapour deposition, a fragment of one or the product of its earlier exchanges, and the other a co-reactant, etchant, by-product or radical that it may meet. Such reactions run where doses overlap, and are only analogues of those on a surface. The reaction was listed by rule, so the same pair may react faster in another way, and its molecules may never have been made. Each is taken as a monomer, though some, such as BH3 and many of Al's, dimerise. Formulas show which atoms are joined, and no multiple bonds.", "method": {"program": "PySCF 2.15.1, in Gaussian basis sets with density fitting. Elements beyond Kr have scalar-relativistic core potentials, and lighter ones no relativity.", "search": "The learned potential OrbMol-v2 searched each molecule's shapes, conformers and spins. It sought the path from random guesses with the bonds half made, and by drawing the free molecules together, and followed each saddle down on both sides. Isomers of one complex are taken to interconvert freely.", "structures": "The lowest few forms of each molecule and the lowest path's saddles were relaxed in ωB97X-D3(BJ), in def2-TZVP with def2-SVP on C and H. So were that path's intermediates, and the reactants' complex and the deepest one where the potential binds them by over 34 kJ/mol, in one whole spin. That functional also gave the harmonic vibrations (by finite differences), the dipoles, the Mayer bond orders and the Hirshfeld charges, whose free atoms are spherical, spin-restricted Hartree–Fock ones.", "energies": "Single points on those structures in def2-TZVPD, with no counterpoise correction. ωB97M-V is the main method, and each molecule has the spin that is lowest in it. Open shells are unrestricted, and so is a singlet saddle, pair's complex or molecule with a partly filled d shell, where ωB97X-D3(BJ) finds that lower. Those states were tested for stability only in that functional, from which the others start. The d⁰ molecules of Cr, Ru and Os were tested too, unless a doubt says otherwise, but are taken as open shells only where all four functionals prefer that by 8 kJ/mol or more, since exact exchange favours it. Other singlet molecules are restricted and untested. r²SCAN has no exact exchange, and usually puts barriers too low. Spin–orbit coupling is left out, but for the levels of free O, OH and halogen atoms, which are from separate first-order PBE0 runs in our DFT code.", "CCSD(T)": "On restricted Hartree–Fock orbitals with a frozen core, in def2-TZVPP, plus MP2's change on going to def2-QZVPP. It isn't extrapolated to a complete basis. Transition metals' outer s and p shells, and the d shells of Ga to Br and In to I, are correlated in these valence bases with no counterpoise correction, which overbinds their saddles and complexes (by up to 26 kJ/mol, or 39%, in a few tests in MP2).", "thermal_terms": "Ideal gases at 1 bar, of rigid rotors with unscaled harmonic vibrations, each in one conformer. The entropy of modes under about 100 cm⁻¹ is damped by Grimme's formula. All the methods share these terms.", "rates": "Transition-state theory from the free reactants over each saddle, with Eckart's tunnelling. That is in series with their meeting, as hard spheres 5 Å across, and with the products' parting, by detailed balance with such a meeting (or for a single product, with its falling apart at kT/h). They're forward rates, in the limit of high pressure, with any complex in a steady state. An error of 10 kJ/mol changes one eightfold at 300 °C. The shared entropies' error can be tenfold too, and isn't in the spread."}, "known_errors": ["Against measurements on small molecules, ωB97M-V missed three of our five marks. Its reaction enthalpies are off by 7 kJ/mol on average (8%) in 27 cases with no transition metal, which passed, and by 20 (24%) in 14 with one, which missed. Its 16 rates of abstraction are off threefold on average, which passed. Its 12 other rates are off twentyfold, and their changes between like cases by 106%, which missed. The worst are its only two of transition metals: Ti(NMe2)4 with NH3 is ten million times too slow, for no known reason, and Fe(CO)4 with H2, which changes spin, 20,000 times too fast. Its 20 activation energies are off by 7 kJ/mol (42%), which missed. In that order CCSD(T), which lacks that Ti case, is off by 6%, 16%, elevenfold, eightfold and 21%. Four more cases have no calculated rate. Nearly all the rates are of silanes and germanes, and none is of Mo, W, Ru, Rh or Ir, nor of an exchange between centres, a silylation, an addition to an oxo or a transfer of O.", "In 47 random cases with a rate, most of them small, a separate search from other random starts gave one over ten times higher in 1 (2%), by 300,000 times, and over ten times lower in 2.", "DFT refines only the potential's lowest saddle for a stage, unless that fails. "], "molecules": {"RhCl(CO)2": {"spin": "singlet", "charges_e": ["Rh +0.27"], "dipole_D": 3.4, "symmetry_number": 1}, "HI": {"spin": "singlet", "reacting_bonds": ["I–H 1.61 Å, order 0.99"], "charges_e": ["I -0.06"], "dipole_D": 0.51, "symmetry_number": 1}, "RhHClI(CO)2": {"spin": "singlet", "reacting_bonds": ["Rh–I 2.58 Å, order 0.98", "Rh–H 1.49 Å, order 0.94"], "charges_e": ["Rh +0.29"], "dipole_D": 0.75, "symmetry_number": 1}}, "the_parted_bond_in_the_product": "I–H 2.94 Å, order 0.00", "reaction_enthalpy_at_298_K_kJ_mol": {"ωB97M-V": -81.3, "PW6B95-D3(BJ)": -72.8, "PBE0-D3(BJ)": -74.6, "r²SCAN-D4": -76.6, "CCSD(T)": -79.5, "range": "8.5 kJ/mol, 11% of their mean size", "signs": "agree"}, "of_which_zero_point_kJ_mol": 9.1, "reaction_entropy_at_298_K_J_mol_K": -144.8, "ωB97M-V_reaction_free_energy_at_1_bar_kJ_mol": {"100 °C": -26.9, "200 °C": -11.8, "300 °C": 3.1, "400 °C": 18.1}, "paths": [{"whole_spin": "singlet", "tries": 192, "path": "The lowest found. A lower one may exist.", "stages": [{"saddle_between": "the reactants' complex and the product, by descents in DFT", "imaginary_mode_cm-1": "400i", "enthalpy_over_the_free_reactants_at_298_K_kJ_mol": {"ωB97M-V": -51.7, "PW6B95-D3(BJ)": -53.7, "PBE0-D3(BJ)": -55.1, "r²SCAN-D4": -57.0, "CCSD(T)": -59.5, "range": "7.8 kJ/mol, 14% of their mean size", "signs": "agree"}, "of_which_zero_point_kJ_mol": 1.8, "entropy_at_298_K_J_mol_K": -139.4, "parting": ["I–H 1.66 Å, order 0.83"], "forming": ["Rh–I 2.71 Å, order 0.50", "Rh–H 2.13 Å, order 0.14"], "charge_on_the_first_reactants_atoms_e": -0.18, "structure_Å": "Rh 0.00 0.00 0.00; C -0.79 1.70 0.08; O -1.26 2.73 0.14; C -0.94 -0.48 -1.54; O -1.48 -0.80 -2.49; Cl 0.96 -2.09 -0.10; I 1.67 0.62 2.05; H 2.00 0.60 0.43"}], "lowest_complexes_found": [{"what": "the reactants' complex", "enthalpy_over_the_free_reactants_at_298_K_kJ_mol": {"ωB97M-V": -76.0, "PW6B95-D3(BJ)": -74.6, "PBE0-D3(BJ)": -77.2, "r²SCAN-D4": -73.5, "range": "3.7 kJ/mol, 5% of their mean size", "signs": "agree"}, "entropy_at_298_K_J_mol_K": -140.2, "parting": ["I–H 1.62 Å, order 0.93"], "forming": ["Rh–I 2.65 Å, order 0.50", "Rh–H 3.08 Å, order 0.00"], "charge_on_the_first_reactants_atoms_e": -0.23}]}], "rates": {"°C": [100, 200, 300, 400], "log10_rate_constant_cm3_per_molecule_and_s": {"ωB97M-V": [-9.6, -9.6, -9.6, -9.7], "PW6B95-D3(BJ)": [-9.6, -9.6, -9.6, -9.7], "PBE0-D3(BJ)": [-9.6, -9.6, -9.5, -9.6], "r²SCAN-D4": [-9.6, -9.6, -9.5, -9.6], "CCSD(T)": [-9.6, -9.5, -9.5, -9.6], "range": [0.0, 0.1, 0.1, 0.1]}, "ωB97M-V_log10_chance_per_collision": [0.0, 0.0, -0.1, -0.3], "ωB97M-V_limited_at_300_°C_by": "the reactants' meeting, so this is only a ceiling, and the need to line up can make the real rate far lower", "ωB97M-V_tunnelling_factor_at_the_highest_saddle": [1.0, 1.0, 1.0, 1.0]}, "doubts": ["A single product has to lose its energy in collisions, so at a reactor's low pressure the rate can be far lower, or the product may fall apart in another way.", "Some of these results are doubtful; see the notes after them."], "notes_on_the_results": {"doubts": ["Its highest saddle lies below the free reactants in electronic energy, where transition-state theory overstates the rate. No barrier was sought on the way into the complex before it."]}, "run_times": ["search over shapes, conformers and spins, with the learned potential OrbMol-v2, 3 runs (2 to 8 atoms): 7 to 35 s each on 4 vCPUs (AMD EPYC, Intel Xeon).", "ωB97X-D3(BJ) relaxations and vibrations, and single points in four functionals, in PySCF, 2 runs (6 to 8 atoms): 1,873 to 5,983 s each on 16 vCPUs (AMD EPYC).", "ωB97X-D3(BJ) relaxations and vibrations, and single points in four functionals, in PySCF (2 atoms): 11 s on 4 vCPUs (AMD EPYC).", "search for a reaction's path, with the learned potential OrbMol-v2, 2 runs (8 atoms): 133 to 146 s each on 16 vCPUs (AMD EPYC, Intel Xeon).", "ωB97X-D3(BJ) single points along a path, in PySCF (8 atoms): 303 s on 8 vCPUs (AMD EPYC).", "ωB97X-D3(BJ) saddle search and vibrations, and single points in four functionals, in PySCF (8 atoms): 2,281 s on 8 vCPUs (AMD EPYC).", "ωB97X-D3(BJ) relaxation of a complex, its vibrations, and single points in four functionals, in PySCF, 2 runs (8 atoms): 567 to 602 s each on 8 vCPUs (AMD EPYC).", "CCSD(T) in a triple-zeta basis, and MP2 in that and a quadruple-zeta one, in PySCF, 2 runs (8 atoms): 1,927 to 2,284 s each on 16 vCPUs (AMD EPYC).", "CCSD(T) in a triple-zeta basis, and MP2 in that and a quadruple-zeta one, in PySCF (6 atoms): 564 s on 8 vCPUs (AMD EPYC).", "CCSD(T) in a triple-zeta basis, and MP2 in that and a quadruple-zeta one, in PySCF (2 atoms): 5 s on 4 vCPUs (AMD EPYC)."]}